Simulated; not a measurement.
{"formula": "NaCa3RhO6", "space_group": "R-3c", "property": "effective masses", "method": {"name": "r²SCAN without spin–orbit coupling or phonons, as the bare bands' conductivity masses, averaged over each edge's carriers at 300 K", "program": "The DFT code and BoltzTraP2 26.3.1"}, "notes": ["A carrier's mass is the harmonic mean over directions.", "The distance to the next band is the least at one k-point, among the states within 0.1 eV of the edge.", "The masses are averaged over magnetic domains.", "The moments are held in their order, which a real crystal may have lost at 300 K. Another order, even of nearly the same energy, can halve or double a heavy mass.", "The remaining notes are on the crystal's structure and ground state.", "r²SCAN can choose the wrong magnetic order, or give one to a crystal that really has none."], "caution": "Some of these results are doubtful; see the notes after them.", "structure": {"cell": {"a": 9.174, "c": 11.124}, "sites": [["Na", "6a", 0, 0, 0.25], ["Ca", "18e", 0.3586, 0, 0.25], ["Rh", "6b", 0, 0, 0], ["O", "36f", 0.0304, 0.1898, 0.3997]], "relaxed_in": "r²SCAN", "starting_structure": "a guess, made by putting other elements into another crystal's structure, and relaxing or resizing it with learned potentials"}, "values": {"electron_mass_mₑ": 7.6, "electron_masses_by_direction_mₑ": {"in the ab plane": 6.5, "along c": 12}, "electron_density_of_states_mass_mₑ": 10, "effective_density_of_conduction_states_at_300_K_per_cm3": 8.2e+20, "distance_to_the_next_conduction_band_of_its_spin_eV": 0.0, "hole_mass_mₑ": 3.3, "hole_masses_by_direction_mₑ": {"in the ab plane": 2.5, "along c": 8.9}, "hole_density_of_states_mass_mₑ": 9.8, "effective_density_of_valence_states_at_300_K_per_cm3": 7.7e+20, "distance_to_the_next_valence_band_of_its_spin_eV": 0.0}, "ground_state": {"method": "r²SCAN", "program": "dft", "energy_above_hull_meV_per_atom": 0, "magnetic_order": "antiferromagnetic"}, "notes_on_the_results": {"notes": ["The gap of these bands, 0.21 eV, is well under HSE06's, 1.38, but HSE06 can overstate the gaps of such compounds, so either may be the nearer.", "The real crystal may be a metal, without these band edges.", "The magnetic cell is twice as large as the crystal's primitive cell. That folds the bands, so the next band can be the same one, brought from another wavevector.", "The remaining notes are on the crystal's structure and ground state.", "In its magnetic order, a distortion strains the crystal by up to 1.0% and shifts atoms by up to 0.05 Å, which is averaged out in the structure that is given.", "Without a U, the gap in r²SCAN of a compound with moments on an open d shell can be several times too narrow.", "The ground state leaves out spin–orbit coupling, which is strong on Rh, and can change or remove the moments, and with them the order and any gap."], "on_the_method": {"known_error": "We have no test on magnets or on bands as narrow as its electrons' and holes', whose masses depend strongly on the functional, and whose real carriers often hop as small polarons."}}, "run_times": {"this_property": ["r²SCAN single point with band energies, 7 runs (44 atoms, 250 k-points, spin-polarised): from 1.7 min (bands at 38 k-points) to 14 min (bands at 320 k-points) on 16 vCPUs (Intel Xeon), summing to 43 min.", "BoltzTraP2, band interpolation and Boltzmann transport (44 atoms, 16 bands, 778 irreducible k-points): 20 s on 4 vCPUs (AMD EPYC).", "Together these used 11 vCPU-hours."]}}